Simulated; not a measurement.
{"formula": "Gd3BiO7", "space_group": "Cmcm", "property": "orbital make-up of the electronic states", "method": {"name": "r²SCAN, with Löwdin's projections of the states", "program": "our DFT code", "known_error": "In our tests on 61 crystals, our DFT code and VASP agreed within 0.05 eV on a centre and 1 point on a share nine times in ten, but another choice of orbitals often changes a share by 10 to 60% of itself, and typically moves a centre by 0.1 eV, or by 0.3 for an early metal's d and 0.7 for a metal's p."}, "notes": ["Our DFT code projects the states on free atoms' orbitals, made orthogonal by Löwdin's method, and our own script averages over energy, so counts and shares are approximate.", "A shell's centre is the mean energy of the middle 80% of its filled states, over all its element's atoms, and its marks are the means around their 10% and 90% points. Its count includes its share of the bonds, so a formally empty shell has one too.", "What a shell has below the lowest energy that is counted, as in the 2s bands of N, O and F, is left out, so its count can be short.", "r²SCAN puts Gd's filled 4f states about 3 eV too high, and its empty ones too low.", "Energies are from the valence-band top, and states are counted down to −12 eV, or −17 for Bi 6s. A shell may have gaps between its marks, so its centre is a mean and needn't be a level. Weight in a distant band can pull a mark far out, and the centre too.", "The shares of the highest filled and the lowest empty state are means over any states that are degenerate with them. Those within 0.3 eV can differ, since a flatter band nearby can outweigh that state.", "The rest of the states lies in shells that aren't named, such as most elements' outer s, or in no orbital, as between the atoms. Most metals' empty p shells aren't projected on, so their neighbours' counts and shares take in part of that weight.", "The d shell of Gd is wide enough to take in part of the neighbours' states, so its weight in the filled states can be too high.", "These states are calculated without spin–orbit coupling, which would split Bi 6p and Gd 4f.", "The remaining notes are on the crystal's structure and ground state.", "The gap in r²SCAN is typically 20 to 30% too narrow, by our tests.", "r²SCAN can choose the wrong magnetic order, or give one to a crystal that really has none."], "caution": "The crystal's structure or ground state is in some doubt; see the notes after the results.", "structure": {"cell": {"a": 7.6, "b": 10.774, "c": 7.704}, "sites": [["Gd", "4a", 0, 0, 0], ["Gd", "8g", 0.2342, 0.2648, 0.25], ["Bi", "4b", 0, 0.5, 0], ["O", "4c", 0, 0.1366, 0.25], ["O", "4c", 0, 0.4202, 0.25], ["O", "4c", 0, 0.8698, 0.25], ["O", "16h", 0.2052, 0.3744, 0.5298]], "relaxed_in": "r²SCAN", "starting_structure": "a guess, made by putting other elements into another crystal's structure, and relaxing or resizing it with learned potentials"}, "values": {"filled_shells": {"Gd 5d": {"electrons_per_atom": 1.1, "centre_eV": -2.48, "lower_mark_eV": -4.2, "upper_mark_eV": -1.1}, "Gd 4f": {"electrons_per_atom": 7.1, "centre_eV": -2.46, "lower_mark_eV": -3.0, "upper_mark_eV": -1.7}, "Bi 6s": {"electrons_per_atom": 1.0, "centre_eV": -9.07, "lower_mark_eV": -10.0, "upper_mark_eV": -7.0}, "Bi 6p": {"electrons_per_atom": 1.1, "centre_eV": -4.47, "lower_mark_eV": -5.6, "upper_mark_eV": -2.8}, "O 2p": {"electrons_per_atom": 4.9, "centre_eV": -2.14, "lower_mark_eV": -4.3, "upper_mark_eV": -0.7}}, "shares_within_0.3_eV_of_the_valence_band_top_percent": {"O 2p": 84, "Gd 4f": 10, "Gd 5d": 3, "the rest": 3}, "shares_within_0.3_eV_of_the_conduction_band_bottom_percent": {"O 2p": 50, "Bi 6s": 27, "Gd 5d": 5, "Gd 4f": 2, "the rest": 16}, "shares_of_the_highest_filled_state_percent": {"O 2p": 88, "Gd 4f": 8, "Gd 5d": 1, "the rest": 3}, "shares_of_the_lowest_empty_state_percent": {"O 2p": 47, "Bi 6s": 25, "Gd 5d": 5, "Gd 4f": 1, "the rest": 22}}, "ground_state": {"method": "r²SCAN", "program": "our DFT code", "energy_above_hull_meV_per_atom": 7, "magnetic_order": "antiferromagnetic", "kind_of_order_is_decided_in_this_method": false}, "notes_on_the_results": {"notes": ["The remaining notes are on the crystal's structure and ground state.", "The crystal lies 7 meV per atom above another structure of this formula, one built by analogy with a form of Gd₃TaO₇, in space group P-1.", "The magnetic order is undecided, since the lowest states are too close to rank with confidence."]}, "run_times": {"this_property": ["Our DFT code, r²SCAN single point with density of states (22 atoms, 4×4×4 k-mesh, 648-point k-mesh for the density of states, spin-polarised): 3.7 min on 16 vCPUs (AMD EPYC)."]}}